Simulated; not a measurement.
{"formula": "Sr2Cu2PuS5", "space_group": "C2/m", "property": "effective masses", "method": {"name": "r²SCAN without spin–orbit coupling or phonons, as the bare bands' conductivity masses, averaged over each edge's carriers at 300 K", "program": "The DFT code and BoltzTraP2 26.3.1", "known_error": "Our tests don't cover masses that fail their checks, or that are from a gap under 0.1 eV."}, "notes": ["Carrier masses, by BoltzTraP2 on the DFT code's bands in r²SCAN without spin–orbit coupling, whose gap is 0.05 eV. They are averaged over the carriers in all of a band edge's valleys at 300 K, with one relaxation time. Below, k is in the reciprocal axes of the conventional cell. The figures in these notes are only a guide, and aren't given as values.", "In reality an actinide's 5f bands are much changed by spin–orbit coupling and by correlation, which are left out, so the figures for any edge that is made of them are only a rough guide.", "The remaining notes are on the crystal's structure and ground state.", "A partly filled 5f shell has several states in r²SCAN, and a calculation can end in one that is up to 0.1 eV per atom above the lowest, with another gap and another ranking of the magnetic orders.", "r²SCAN puts the filled 5f levels of plutonium too high and the empty ones too low, so the real gap may be much wider than r²SCAN's.", "The ground state's two gaps alone don't show whether spin–orbit coupling has inverted the bands.", "r²SCAN can choose the wrong magnetic order, or give one to a crystal that really has none."], "caution": "Some of these results are doubtful; see the notes after them.", "values": {"electron_mass_mₑ": null, "hole_mass_mₑ": null}, "structure": {"cell": {"a": 13.027, "b": 3.99, "c": 9.303, "beta": 116.27}, "sites": [["Sr", "4i", 0.1717, 0, 0.7009], ["Cu", "4i", 0.4399, 0, 0.6987], ["Pu", "2a", 0, 0, 0], ["S", "2d", 0, 0.5, 0.5], ["S", "4i", 0.1554, 0, 0.3082], ["S", "4i", 0.3854, 0, 0.0698]], "relaxed_in": "r²SCAN", "starting_structure": "a guess, made by putting other elements into another crystal's structure, and relaxing or resizing it with learned potentials"}, "ground_state": {"method": "r²SCAN", "program": "dft", "energy_above_hull_meV_per_atom": 0, "magnetic_order": "ferromagnetic", "kind_of_order_is_decided_in_this_method": false}, "notes_on_the_results": {"notes": ["Electrons, whose edge lies at the zone-boundary point k = (0.5, 0.5, 0): 2.78 mₑ along b, 11.3 at 16° from [101] and 31.2 at 5° from [10−1], with a harmonic mean of 6.24. Their density-of-states mass, that of one band with both spins which would hold as many carriers as all their valleys do, is 5.52 mₑ. At the edge's own wavevector, the next band of its spin lies 0.10 eV higher. Among the states within 0.1 eV of the edge, that vertical distance falls to about 0.06 eV. The other spin's edge lies about 1.49 eV higher.", "Holes, whose edge lies at Γ: 0.90 mₑ along c, 1.64 along b and 7.73 normal to the bc plane, with a harmonic mean of 1.62. Their density-of-states mass, that of one band with both spins which would hold as many carriers as all their valleys do, is 1.43 mₑ. At the edge's own wavevector, the next band of its spin lies 0.27 eV lower. Among the states within 0.1 eV of the edge, that vertical distance falls to about 0.12 eV. The other spin's edge lies about 0.19 eV lower.", "With a gap under 0.1 eV the masses are unsure, since a slight error in the levels could close it, or change a light mass greatly.", "The remaining notes are on the crystal's structure and ground state.", "The ground state's moments on plutonium are the spins alone, without the orbital moments that spin–orbit coupling brings. The real moments on plutonium, and their order, may be quite different, or they may vanish.", "The magnetic order is undecided, since the lowest states are too close to rank with confidence.", "The magnetic order is in doubt, since the runs that ranked the orders may have filled the orbitals differently."]}, "run_times": {"this_property": ["r²SCAN single point with band energies, 5 runs (10 atoms, 432 k-points, spin-polarised): from 51 s to 3.6 min (both of those: bands at 320 k-points) on 16 vCPUs, summing to 9.7 min.", "BoltzTraP2, band interpolation and Boltzmann transport (10 atoms, 7 bands, 598 irreducible k-points): 5 s on 4 vCPUs (AMD EPYC).", "Together these used 2.6 vCPU-hours."]}}